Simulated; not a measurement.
{"property": "segregation of a dopant, solute or vacancy to a planar fault", "host": "C", "host_structure": "diamond-cubic", "fault": "coherent twin boundary on (1 1 1)", "guest": "O on a site of C, neutral", "series": ["Guests on sites of C at the coherent twin boundary on (1 1 1) in diamond-cubic C"], "definition": "A segregation energy is that of the cell with the guest at a site, less that with it at the reference, 9.0 Å from the fault's middle. A negative one means that the fault binds the guest. The record is for this charge alone, which needn't be the stable one.", "method": "r²SCAN, with plane waves and PAW, in a fixed periodic cell of 432 sites, in which the faults lie 19 Å apart and the guest 8.7 Å from its images. The learned potential PET-MAD, which knows no charge, relaxed 24 starts, with the guest or its neighbours pushed off each site. r²SCAN relaxed every atom, from each ideal site, and from six pushes of the guest or a neighbour, shaken and without symmetry. The plane waves faded out smoothly about a cutoff of 540 eV, with Gaussian smearing of 0.01 eV, and energies are taken to zero width. The k-mesh was 3×3×1, shifted off Γ. The DFT code's search for lower electronic states ran on each final structure, and included magnetic ones. HSE06 and PBEsol repeated the main sites as single points on r²SCAN's structures, at 510 and 510 eV. The structures were scaled by 0.998 for PBEsol, which brings the pure host to that functional's own volume. There is no spin–orbit coupling, and no vibration or temperature. Neighbours are listed out to 1.88 Å, or to 1.22 times the nearest one's distance if that is more.", "known_errors": "No segregation energy has been checked against a measurement. Wider or longer cells moved ten guests' energies by 0.003 eV (3%) on average, and at most by 0.019. A search with about three times the starts, and harder shakes, changed one of 32 cases drawn at random by over 0.01 eV: an interstitial H, by 0.08. None of those guests had a lone pair.", "doubts": ["Some of these results are doubtful; see the notes after them."], "segregation_energy_on_the_site_nearest_the_fault's_middle_eV": {"r2SCAN": -0.066, "HSE06": -0.073, "PBEsol": -0.021}, "agreement": "The methods agree on the sign. They span 0.052, or 97% of their mean size.", "lowest_site_near_the_fault": {"height_ang": -1.3, "segregation_energy_eV": {"r2SCAN": -0.229, "HSE06": -0.23, "PBEsol": -0.194}}, "sites": [{"height_ang": -0.78, "segregation_energy_eV": {"r2SCAN": -0.066, "HSE06": -0.073, "PBEsol": -0.021}, "r2SCAN": {"without_the_guest": {"stacking": "hexagonal", "neighbours_ang": "3 C at 1.543, 1 C at 1.565", "bader_charge_e": -0.01}, "neighbours_ang": "2 C at 1.423", "move_off_the_site_ang": 0.33, "bader_charge_e": -1.08, "moment_muB": -0.0, "gap_on_a_mesh_that_misses_the_band_edges_eV": 2.2}}, {"height_ang": -1.3, "segregation_energy_eV": {"r2SCAN": -0.229, "HSE06": -0.23, "PBEsol": -0.194}, "r2SCAN": {"without_the_guest": {"stacking": "cubic", "neighbours_ang": "4 C at 1.542", "bader_charge_e": 0.01}, "neighbours_ang": "2 C at 1.425", "move_off_the_site_ang": 0.31, "bader_charge_e": -1.07, "moment_muB": 0.0, "gap_on_a_mesh_that_misses_the_band_edges_eV": 2.23}}, {"height_ang": -2.84, "segregation_energy_eV": {"r2SCAN": 0.034}, "r2SCAN": {"without_the_guest": {"stacking": "cubic", "neighbours_ang": "4 C at 1.541", "bader_charge_e": 0.0}, "neighbours_ang": "1 C at 1.416, 1 C at 1.421", "move_off_the_site_ang": 0.33, "bader_charge_e": -1.08, "moment_muB": 0.0, "gap_on_a_mesh_that_misses_the_band_edges_eV": 2.25}}, {"height_ang": -3.35, "segregation_energy_eV": {"r2SCAN": 0.014}, "r2SCAN": {"without_the_guest": {"stacking": "cubic", "neighbours_ang": "4 C at 1.542", "bader_charge_e": 0.0}, "neighbours_ang": "2 C at 1.424", "move_off_the_site_ang": 0.33, "bader_charge_e": -1.07, "moment_muB": 0.0, "gap_on_a_mesh_that_misses_the_band_edges_eV": 2.24}}, {"height_ang": -7.46, "segregation_energy_eV": {"r2SCAN": 0.001}, "r2SCAN": {"without_the_guest": {"stacking": "cubic", "neighbours_ang": "4 C at 1.541", "bader_charge_e": 0.0}, "neighbours_ang": "2 C at 1.421", "move_off_the_site_ang": 0.33, "bader_charge_e": -1.08, "moment_muB": 0.0, "gap_on_a_mesh_that_misses_the_band_edges_eV": 2.23}}, {"height_ang": -9.01, "role": "the reference", "stands_at_eV": 0.0, "r2SCAN": {"without_the_guest": {"stacking": "cubic", "neighbours_ang": "4 C at 1.541", "bader_charge_e": 0.0}, "neighbours_ang": "2 C at 1.421", "move_off_the_site_ang": 0.33, "bader_charge_e": -1.08, "moment_muB": 0.0, "gap_on_a_mesh_that_misses_the_band_edges_eV": 2.23}}], "change_in_the_fault's_energy_for_each_percent_of_those_sites_mJ_per_m2": {"about": "It's an estimate for dilute guests spread at random, with no segregation. One part sums the energies on the 8 atomic planes of C nearest the fault, and is uncertain by about 1.2, from the reference alone. The other is from the fault's own stress, as each per cent changes the lattice by +0.253%, taken as alike along all axes.", "r2SCAN": -6.7, "its_parts": {"from_the_sites": -14.5, "from_the_lattice": 7.8}}, "relaxation_volume_at_the_reference_from_the_cell's_pressure_r2SCAN_ang3": 4.3, "clean_fault_r2SCAN": {"energy_mJ_per_m2": 122, "expansion_along_the_normal_ang": 0.028, "volume_for_each_site_ang3": 5.65}, "perfect_crystal_r2SCAN": {"space_group": "Fd-3m (227)", "unstrained_cell_to_which_the_indices_refer": {"a_ang": 3.56, "b_ang": 3.56, "c_ang": 3.56, "alpha": 90.0, "beta": 90.0, "gamma": 90.0}, "bulk_modulus_at_fixed_shape_and_sites_GPa": 452, "unstrained_gap_eV": 4.36}, "structures_r2SCAN": {"about": "The atoms are those nearest the guest, in Å from it, with z along the fault's normal.", "cell_ang": [[7.551, -4.36, 0.0], [0.0, 8.72, 0.0], [0.0, 0.0, 37.051]], "at_a_height_of_-0.78_ang": ["O 0.000 0.000 0.000", "C -0.165 -1.357 -0.397", "C 1.092 0.821 -0.397", "C -1.727 0.997 -0.421", "C -0.256 0.148 2.024", "C 2.313 0.133 0.170", "C 1.041 -2.070 0.170", "C -0.227 -1.331 -1.913", "C 1.039 0.862 -1.913", "C 0.997 2.278 0.179", "C -1.474 -2.002 0.179", "C -1.525 0.880 -1.889", "C -0.245 -1.308 2.298", "C 1.011 0.866 2.298", "C 2.293 -1.324 -0.346", "C 1.030 -0.595 -2.419", "C -2.782 0.156 0.175", "C -1.526 2.332 0.175"], "at_the_reference": ["O 0.000 0.000 0.000", "C 0.000 0.167 1.410", "C 0.000 -1.267 -0.645", "C 1.476 1.133 -0.811", "C -1.476 1.133 -0.811", "C -1.270 -1.944 -0.182", "C 1.269 -1.944 -0.182", "C -1.273 -0.497 1.889", "C 1.273 -0.497 1.889", "C 0.000 1.678 1.823", "C 0.000 -1.149 -2.214", "C 2.536 0.286 -0.210", "C -2.536 0.285 -0.210", "C -1.267 -1.944 1.361", "C 1.267 -1.944 1.361", "C 1.278 2.460 -0.215", "C -1.278 2.460 -0.215", "C 1.279 1.025 -2.266", "C -1.279 1.025 -2.266"]}, "notes_on_the_results": {"doubts": ["Though O has no moment, these aren't closed shells, as two carbon atoms beside it carry opposite moments of about 0.5 μB."]}, "run_times": ["r²SCAN relaxation of the perfect crystal, in the DFT code (2 atoms): 6 s on 8 vCPUs (AMD EPYC).", "r²SCAN relaxation of a fault, with single points of it and of the perfect crystal, in the DFT code (36 atoms): 49 s on 16 vCPUs (AMD EPYC).", "a search of a guest's sites and forms on the learned potential PET-MAD (432 atoms): 493 s on 32 vCPUs (AMD EPYC).", "r²SCAN runs of the wide cell without a guest, in the DFT code, 2 runs (432 atoms): 63 to 302 s each on 16 vCPUs (AMD EPYC, AMD EPYC 9755).", "r²SCAN relaxation and single point of a guest at one site, in the DFT code, 42 runs (432 atoms): 863 to 13,259 s each on 16 vCPUs (AMD EPYC, Intel Xeon).", "HSE06 single points on r²SCAN's structures, in the DFT code (432 atoms): 144 s on one H100.", "PBEsol search for the perfect crystal's volume, in the DFT code (2 atoms): 3 s on 8 vCPUs (AMD EPYC).", "PBEsol single points on r²SCAN's structures, in the DFT code, 3 runs (432 atoms): 696 to 2,071 s each on 16 vCPUs (AMD EPYC 9755, Intel Xeon)."]}